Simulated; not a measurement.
{"property": "structure and energy of a dislocation's core", "host": "AlN", "host_structure": "wurtzite", "dislocation": "perfect basal screw dislocation", "burgers_vector": "1/3⟨11-20⟩, 3.11 Å long", "line": "⟨11-20⟩", "form": "shuffle set, in the middle of a six-membered ring (rings as seen along the line)", "series": "The perfect basal screw dislocation by host and by form, and the dislocations of AlN.", "cell": "A periodic cell of 288 atoms, 6.2 Å long along the line, has two straight dislocations of opposite sign. Each lies 15 Å from the nearest other, and the cell was strained to cancel its mean stress, except along the line. They were begun undissociated, and the cell is too small for widely split partials.", "method": "Plane-wave PAW DFT, at 0 K, with no vibrations or spin–orbit coupling. Every run has a cutoff of 330 eV (the middle of its fade, and below the program's default for many elements) and Gaussian smearing of 0.01 eV. r²SCAN relaxed the structures, at its own lattice. The values in HSE06 and a dielectric-dependent r²SCAN hybrid (23.6% exact exchange, which is 1/ε∞ in r²SCAN) are single points on those. Each supercell's energy follows the DFT code's search for lower electronic states, magnetic ones included. Forces are under 0.005 eV/Å on a 1×1×2 k-mesh that is shifted by a quarter step. The final energies and bands are on Γ-centred meshes, of 1×1×6 in r²SCAN, and 1×1×4 in HSE06 and the dielectric-dependent r²SCAN hybrid.", "search": "Classical potentials, fitted to other crystals of this sort or to this one, relaxed 5730 starts from elasticity, some after heating. DFT relaxed 2 of their low or well-known forms. The learned potential PET-MAD then relaxed 320 random leaps from the lowest, and DFT relaxed 1 of its other forms. Only neutral, stoichiometric cells of this period were tried.", "definition": "Energies are for each Å of one dislocation, as the mean of the two. The excess is over the same atoms in the perfect crystal, and depends on this cell. The core's energy is that less the array's anisotropic elastic energy, such that a lone dipole of width d along x has 2 E_core + 2 K ln(d/b). So it depends on the choice of b as the core's radius. The excess volume is the cell's over the crystal's for the same atoms, at the crystal's length along the line. Forms are compared by the core's energy, with r²SCAN's elastic energies in every method.", "known_errors": "This kind of calculation missed its check against measurements. Only 4 of 11 HSE06 level depths were within a factor of 1.5 (median error 61%), and those of partials in CdTe, ZnSe and GaN, which charge each other in these cells, were 680–850% too deep. r²SCAN matched 9 of 11 imaged forms, no better than guessing, missing AlN's edge and GaN's mixed core. Two spacings in CdTe were 1% and 11% too wide. Energies and bond lengths are unchecked. For the lowest forms of 12 partials and Lomer dislocations, a cell with 1.8 times the atoms changed the core's energy by 0.005 eV/Å (2%) on average, and the array's HSE06 gap by 0.05 eV (5%). Split and metallic cores can change several times as much. In 19 random cases, twice as many leaps from another seed found a lower form twice, by up to 0.015 eV/Å (4%), and once missed the first search's, by 0.07 eV/Å (12%). In 58 tests of r²SCAN, PBEsol and RPBE on small cells, these settings gave forces within 0.5% of those at 600 eV with the default cores.", "excess_energy_eV_per_ang": {"r²SCAN": 1.557, "HSE06": 1.543, "dielectric-dependent r²SCAN hybrid": 1.644}, "agreement": "They span 0.101 eV/Å, or 6% of their mean size.", "in_r²SCAN": {"core_energy_eV_per_ang": 0.928, "elastic_energy_eV_per_ang": 0.629, "prefactor_K_eV_per_ang": 0.62, "excess_volume_ang3_per_ang": 1.1, "crystal": {"lattice_ang": {"a": 3.107, "c": 4.978}, "stiffness_GPa": {"C11": 409, "C12": 138, "C13": 106, "C33": 385, "C44": 124}}}, "forms": {"energy_over_r²SCAN's_lowest_form_eV_per_ang": {"shuffle set, in the middle of a six-membered ring (rings as seen along the line)": {"r²SCAN": 0.0, "HSE06": 0.0, "dielectric-dependent r²SCAN hybrid": 0.0}, "glide set, reconstructed with a double period": {"r²SCAN": 0.46, "HSE06": 0.442, "dielectric-dependent r²SCAN hybrid": 0.478}}, "agreement": "No method puts another form more than 0.005 eV/Å below r²SCAN's lowest."}, "Kohn_Sham_levels": {"about": "In eV above the perfect crystal's valence edge, as the potential at the atoms farthest from the cores places it, and at the mesh's k-points. They include the shifts from the array's strain. Where has_gap is false, bands overlap or are partly filled. bands has up to four filled and four empty ones that reach into the gap (in a magnetic cell each is one spin's), each as its lowest and highest level, its filling, and at its end nearest mid-gap its shares within 2.3 bonds of each core (where an even spread gives 0.13).", "r²SCAN": {"crystal's_gap": 4.91, "highest_filled_level": 0.28, "lowest_empty_level": 4.6, "has_gap": true}, "HSE06": {"crystal's_gap": 5.59, "highest_filled_level": 0.27, "lowest_empty_level": 5.28, "has_gap": true, "bands": [[-0.04, 0.11, 1.0, 0.35, 0.35], [-0.04, 0.15, 1.0, 0.33, 0.33], [-0.02, 0.18, 1.0, 0.41, 0.41], [-0.02, 0.27, 1.0, 0.36, 0.36], [5.28, 6.6, 0.0, 0.24, 0.24]]}, "dielectric-dependent r²SCAN hybrid": {"crystal's_gap": 6.64, "highest_filled_level": 0.28, "lowest_empty_level": 6.33, "has_gap": true}}, "structure_in_r²SCAN": {"about": "z is along the line, and y normal to (0001). The atoms nearest to a core are given as element, x, y and z in Å from its middle, and Löwdin charge in e (less the cell's mean). Atoms count as bonded within 1.2 times the crystal's bond, and like ones that share no unlike neighbour within 1.22 times their covalent radii's sum and 1.4 bonds (1.5 if both lack a neighbour).", "cell_ang": [[16.25, -14.93, 1.55], [16.2, 14.93, -1.55], [0.0, 0.0, 6.21]], "one of the two cores": {"period_ang": 3.11, "in_6.21_ang_of_line": {"rings_of_3_4_5_or_7_atoms": {}, "atoms_without_their_four_usual_neighbours": {}}, "shortest_and_longest_bonds_ang": {"Al–N": [1.84, 2.08]}, "least_and_greatest_bond_angle_deg": [91, 133], "least_and_greatest_Voronoi_volume_percent_over_the_crystal's": [-1.5, 4.6], "atoms": ["Al 0.99 -0.85 5.87 1.07", "Al 0.99 -0.85 2.76 1.07", "N 0.95 1.07 0.32 -1.02", "N 0.95 1.07 3.43 -1.02", "N -0.73 -1.42 5.06 -1.03", "N -0.73 -1.42 1.95 -1.03", "Al -0.79 1.67 1.04 1.04", "Al -0.79 1.67 4.14 1.04", "Al -1.75 -0.80 3.36 1.04", "Al -1.75 -0.80 0.25 1.04", "N -1.79 1.06 5.83 -1.04", "N -1.79 1.06 2.72 -1.04", "N 1.97 -1.43 4.31 -1.06", "N 1.97 -1.43 1.20 -1.06", "Al 1.92 1.68 1.88 1.02", "Al 1.92 1.68 4.99 1.02", "Al -0.77 -3.31 5.27 1.06", "Al -0.77 -3.31 2.16 1.06"]}}, "run_times": ["r²SCAN relaxations of a clean dipole's atoms and cell, in the DFT code, 2 runs (288 atoms): 266 to 273 s each on 8 vCPUs (AMD EPYC).", "r²SCAN single point of a clean dipole, with a search for lower electronic states, in the DFT code (288 atoms): 237 s on 8 vCPUs (AMD EPYC).", "HSE06 single point of a clean dipole, with a search for lower electronic states, in the DFT code (288 atoms): 21 s on one H100.", "dielectric-dependent r²SCAN hybrid single point of a clean dipole, with a search for lower electronic states, in the DFT code (288 atoms): 36 s on one H200.", "a search for other forms of the cores, with the learned potential PET-MAD, 2 runs (288 atoms): 750 to 879 s each on 16 vCPUs (AMD EPYC).", "r²SCAN single point of the perfect supercell, with a search for lower electronic states, in the DFT code (288 atoms): 177 s on 8 vCPUs (AMD EPYC).", "HSE06 single point of the perfect supercell, with a search for lower electronic states, in the DFT code (288 atoms): 19 s on one H200.", "dielectric-dependent r²SCAN hybrid single point of the perfect supercell, with a search for lower electronic states, in the DFT code (288 atoms): 28 s on one H200."]}